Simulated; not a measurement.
{"material": "P2/c YTaO₄(001) on Pnma CaTiO₃(010)", "family": "junctions of semiconductors and insulators", "design": {"substrate": "CaTiO3", "film": "YTaO4", "fit": 1}, "method": "One abrupt interface between two stoichiometric slabs in vacuum, at 0 K, with the film strained to the substrate. Indices are on the axes of each space group's standard setting. Each crystal was relaxed beforehand in r²SCAN+rVV10 in VASP. The learned potential PET-MAD ranked its faces and endings, and with D3 chose the arrangement, and but for magnetic metals and some other magnets set the film's thinning and inner displacements and each slab's far face, which DFT holds as they are. r²SCAN+rVV10 in our DFT code (PAW, 480 eV, dipole correction) relaxed up to 6 Å on each side of the interface, and the same atoms of each slab alone, for up to three pairs of endings. The values are those of the pair with the highest work of separation less the cost of its two cuts, which is the potential's less what the bare slabs gain in DFT. Band edges are those of the unstrained bulk crystals in HSE06, plus any spin–orbit shift from r²SCAN in VASP, lined up by the atoms' potentials in each slab's middle, and followed to the interface along any field there.", "check_against_measurements": {"summary": "The valence offsets were compared with published measurements on 103 pairs, whatever face was measured, and the conduction offsets on 40, many of them derived from measured gaps. They were 0.91 and 0.93 eV off (root mean square). Half of the valence offsets were within 0.38 eV, but 19 missed by over 1 eV, and the worst by 3.9 eV. Sorted afterwards, those with a face that is said to be made neutral by a partly filled plane, or with a warning of a field, did no better than predicting no change, and those with a gap of over 6 eV were about 1.2 eV off. The work and the dipole are unchecked. About a fifth of the library was added after this comparison: most of its magnets, ordered alloys and semimetals, every crystal of over 24 atoms, and those with Pr, Nd or a noble gas.", "properties": {"valence offset": {"bar": "missed, with a mean error in a change of 0.92 eV, against a bar of 0.35 and 1.76 for predicting no change", "least_change_taken_as_resolved": "0.95 eV"}, "conduction offset": {"bar": "missed, with a mean error in a change of 0.70 eV, against a bar of 0.35 and 1.42 for predicting no change", "least_change_taken_as_resolved": "0.95 eV"}}}, "warnings": ["Nothing tests how far the two crystals would react in time, or whether this interface could be grown. Other faces, endings or oxygen contents can give very different values."], "caution": "Some of these results are doubtful; see the notes after them.", "substrate": {"formula": "CaTiO3", "space_group": "Pnma", "lattice_lengths_A": [5.444, 7.62, 5.363], "face": "(010)", "cells_in_the_ending": 1, "outer_planes_before_relaxing": "Ca₂O₂, O₂ at 1.6 Å, Ti₂ at 1.9 Å, O₂ at 2.2 Å", "on_the_relaxed_bare_face": "each element's outermost atom lies at a depth of 0.0 Å for O, 0.2 Å for Ca and 1.9 Å for Ti", "hse06_gap_eV": 3.93, "r2scan_rvv10_gap_without_spin_orbit_coupling_eV": 2.82, "spin_orbit_coupling_included": false, "bare_ionisation_energy_eV": 5.26, "bare_electron_affinity_eV": 1.34}, "film": {"formula": "YTaO4", "space_group": "P2/c", "lattice_lengths_A": [5.108, 5.432, 5.293], "face": "(001)", "cells_in_the_ending": 1, "outer_planes_before_relaxing": "O, O at 0.5 Å, YTa at 1.3 Å, O at 2.1 Å (the cut goes through a plane of O₂, and leaves it partly filled, with O)", "on_the_relaxed_bare_face": "each element's outermost atom lies at a depth of 0.0 Å for O, 1.1 Å for Ta and 1.2 Å for Y", "note": "The lattice lengths are the unstrained crystal's, and the bare levels the strained film's.", "hse06_gap_eV": 5.63, "r2scan_rvv10_gap_without_spin_orbit_coupling_eV": 4.56, "spin_orbit_coupling_included": true, "bare_ionisation_energy_eV": 8.81, "bare_electron_affinity_eV": 3.18}, "fit": "1 cell of YTaO₄(001) on 1 of CaTiO₃(010), with [100] along [001], in 29.2 Å² and 92 atoms; the film is strained by +5.0% and +0.2% in the plane and −1.8% along its normal", "values": {"valence_offset_eV": -0.1, "conduction_offset_eV": 1.61, "work_of_separation_J_per_m2": 2.13, "shortest_distance_across_A": 2.08, "interface_dipole_eV": 3.45, "alignment": "between types I and II, as the two valence edges are nearly level"}, "standard_errors": {"work_of_separation_J_per_m2": 0.06, "valence_offset_eV": 0.59, "conduction_offset_eV": 0.59, "interface_dipole_eV": 1.79, "shortest_distance_across_A": 0.02}, "definitions": {"valence_offset_eV": "The film's valence edge less the substrate's.", "conduction_offset_eV": "The film's conduction edge less the substrate's.", "work_of_separation_J_per_m2": "The energy to part the interface into two relaxed slabs, with the film still strained.", "shortest_distance_across_A": "The shortest distance between an atom of the substrate and one of the film.", "interface_dipole_eV": "How far joining raises the film's levels against the substrate's, from where a common vacuum level puts them.", "standard_errors": "Rough allowances for tied endings, a field in a slab, charge in r²SCAN's bands or a semimetal's gap on the k-mesh. They aren't statistical, and leave out the method's own error."}, "search": ["the learned potential PET-MAD, with D3's dispersion, relaxed 32 placings of 2 pairs of endings, and has a work of separation of 2.14 J/m² for this one", "CaTiO₃ ends, before relaxing and in one cell of its face, in Ca₂O₂, O₂ at 1.6 Å, Ti₂ at 1.9 Å, O₂ at 2.2 Å", "YTaO₄ ends, before relaxing and in one cell of its face, in O, O at 0.5 Å, YTa at 1.3 Å, O at 2.1 Å (the cut goes through a plane of O₂, and leaves it partly filled, with O)"], "other_endings": ["in the same DFT with CaTiO₃ ending in O₂, Ti₂ at 0.3 Å, O₂ at 0.6 Å, Ca₂O₂ at 2.2 Å, which ranks 0.12 J/m² behind: valence offset −1.28 eV, conduction offset +0.43 eV, dipole −0.12 eV and work of separation 2.02 J/m², with a bare ionisation energy of 7.66 eV for CaTiO₃ and O–Ti nearest across (its joined cell's furthest atom, of O, moved 0.94 Å)", "another pair of endings ties with the first, in this ranking or in the potential's alone, so its values could have come first"], "bonding": "shortest distance across 2.08 Å (Ta–O, the film's atom first); contacts within 1.17 times their covalent radii and 0.7 Å of both atoms' shortest: Ta–O 3.4 per nm² at 2.08 Å, O–Ca 13.7 per nm² at 2.21–2.49 Å, Y–O 3.4 per nm² at 2.32 Å", "structure": {"cell_A": [[5.363, 0.0, 0.0], [0.0, 5.444, 0.0], [0.0, 0.0, 50.4]], "symbols": "O O Ti Ti O O Ca Ca O O O O Ti Ti O O Ca Ca O O O O Ti Ti O O Ca Ca O O O O Ti Ti O O Ca Ca O O O O Ti Ti O O Ca Ca O O O O Y Ta O O O O Y Ta O O O O Y Ta O O O O Y Ta O O O O Y Ta O O O O Y Ta O O O O Y Ta O O", "substrate_atoms": 50, "positions_from_the_learned_potential_A": [[3.85, 1.16, 7.16], [4.2, 3.88, 7.16], [2.78, 2.81, 7.52], [5.26, 0.09, 7.52], [1.48, 4.15, 7.68], [1.21, 1.43, 7.68], [2.59, 0.18, 9.19], [0.09, 2.9, 9.19], [3.12, 2.63, 9.32], [4.93, 5.35, 9.32], [1.13, 1.59, 10.9], [1.55, 4.31, 10.9], [0.01, 5.38, 11.24], [2.67, 2.65, 11.24], [4.23, 3.89, 11.54], [3.81, 1.17, 11.54], [2.73, 5.22, 13.11], [5.32, 2.5, 13.11], [2.27, 2.82, 13.11], [0.41, 0.1, 13.11], [3.8, 1.14, 14.71], [4.24, 3.86, 14.71], [2.68, 2.72, 15.01], [0.0, 0.0, 15.01], [1.56, 4.3, 15.32], [1.12, 1.58, 15.32], [2.64, 0.22, 16.92], [0.04, 2.95, 16.92], [3.09, 2.62, 16.92], [4.95, 5.34, 16.92], [1.12, 1.58, 18.52], [1.56, 4.3, 18.52], [0.0, 0.0, 18.82], [2.68, 2.72, 18.82], [4.24, 3.86, 19.13], [3.8, 1.14, 19.13], [2.71, 5.22, 20.69], [5.35, 2.52, 20.69], [2.29, 2.83, 20.71], [0.4, 0.1, 20.72], [3.8, 1.12, 22.28], [4.23, 3.87, 22.31], [2.73, 2.76, 22.67], [5.33, 0.07, 22.62], [1.53, 4.27, 22.91], [1.12, 1.54, 22.88], [2.59, 0.22, 24.37], [0.09, 3.03, 24.37], [3.22, 2.55, 24.49], [4.83, 5.35, 24.6], [2.83, 1.04, 43.24], [0.79, 4.14, 42.98], [4.6, 2.55, 42.08], [1.94, 5.33, 42.15], [3.32, 4.2, 41.45], [0.59, 0.87, 41.07], [3.1, 1.38, 40.65], [0.47, 3.4, 40.34], [4.36, 5.12, 39.58], [1.7, 2.18, 39.56], [2.89, 3.4, 38.78], [0.32, 1.44, 38.33], [2.72, 0.77, 38.2], [0.1, 4.31, 37.75], [4.03, 2.54, 36.97], [1.35, 0.02, 36.97], [2.6, 4.3, 36.19], [5.36, 0.73, 35.68], [2.38, 1.47, 35.68], [5.14, 3.34, 35.16], [3.71, 5.11, 34.39], [1.03, 2.18, 34.39], [2.29, 3.34, 33.61], [5.04, 1.47, 33.1], [2.07, 0.73, 33.1], [4.83, 4.31, 32.58], [3.4, 2.54, 31.81], [0.72, 0.02, 31.81], [1.97, 4.3, 31.03], [4.7, 0.7, 30.51], [1.7, 1.49, 30.58], [4.45, 3.29, 29.91], [3.12, 5.06, 29.2], [0.37, 2.08, 29.22], [1.61, 3.3, 28.52], [4.39, 1.43, 27.83], [1.39, 0.59, 28.11], [4.11, 4.36, 27.16], [2.73, 2.63, 26.75], [0.2, 0.07, 26.56], [1.48, 4.31, 25.94], [1.03, 1.59, 25.76]], "relaxed_positions_A": [[3.85, 1.16, 7.16], [4.2, 3.88, 7.16], [2.78, 2.81, 7.52], [5.26, 0.09, 7.52], [1.48, 4.15, 7.68], [1.21, 1.43, 7.68], [2.59, 0.18, 9.19], [0.09, 2.9, 9.19], [3.12, 2.63, 9.32], [4.93, 5.35, 9.32], [1.13, 1.59, 10.9], [1.55, 4.31, 10.9], [0.01, 5.38, 11.24], [2.67, 2.65, 11.24], [4.23, 3.89, 11.54], [3.81, 1.17, 11.54], [2.73, 5.22, 13.11], [5.32, 2.5, 13.11], [2.27, 2.82, 13.11], [0.41, 0.1, 13.11], [3.8, 1.14, 14.71], [4.24, 3.86, 14.71], [2.68, 2.72, 15.01], [0.0, 0.0, 15.01], [1.56, 4.3, 15.32], [1.12, 1.58, 15.32], [2.64, 0.22, 16.92], [0.04, 2.95, 16.92], [3.09, 2.62, 16.92], [4.95, 5.34, 16.92], [1.12, 1.58, 18.52], [1.56, 4.3, 18.52], [0.0, 0.0, 18.82], [2.68, 2.72, 18.82], [4.24, 3.86, 19.13], [3.8, 1.14, 19.13], [2.71, 5.21, 20.69], [5.34, 2.52, 20.69], [2.28, 2.82, 20.71], [0.4, 0.09, 20.73], [3.79, 1.12, 22.29], [4.24, 3.87, 22.31], [2.73, 2.76, 22.67], [5.33, 0.07, 22.62], [1.53, 4.27, 22.92], [1.12, 1.55, 22.89], [2.58, 0.22, 24.38], [0.08, 3.03, 24.38], [3.21, 2.56, 24.5], [4.83, 5.35, 24.61], [2.85, 1.04, 43.25], [0.82, 4.14, 42.99], [4.63, 2.55, 42.09], [1.97, 5.33, 42.16], [3.35, 4.2, 41.46], [0.61, 0.87, 41.08], [3.13, 1.38, 40.66], [0.49, 3.4, 40.35], [4.38, 5.12, 39.59], [1.73, 2.18, 39.57], [2.91, 3.4, 38.79], [0.34, 1.44, 38.34], [2.74, 0.77, 38.21], [0.12, 4.3, 37.76], [4.05, 2.54, 36.98], [1.38, 0.02, 36.98], [2.63, 4.3, 36.2], [5.38, 0.73, 35.69], [2.41, 1.47, 35.69], [5.17, 3.34, 35.17], [3.74, 5.11, 34.4], [1.05, 2.18, 34.4], [2.31, 3.34, 33.62], [5.07, 1.47, 33.1], [2.09, 0.73, 33.11], [4.85, 4.3, 32.59], [3.42, 2.54, 31.81], [0.74, 0.02, 31.82], [1.99, 4.3, 31.04], [4.72, 0.7, 30.51], [1.73, 1.49, 30.58], [4.47, 3.29, 29.92], [3.12, 5.07, 29.21], [0.38, 2.07, 29.23], [1.6, 3.31, 28.53], [4.4, 1.43, 27.84], [1.4, 0.6, 28.1], [4.1, 4.37, 27.17], [2.72, 2.63, 26.77], [0.2, 0.07, 26.56], [1.48, 4.3, 25.95], [1.03, 1.6, 25.76]], "largest_force_eV_per_A": 0.006}, "notes_on_the_results": {"warnings": ["In the slab of YTaO₄, the elements' potentials have shifted from the bulk's by amounts that differ by 0.38 eV, and their mean places its edges.", "YTaO₄'s bare levels, and so the dipole, are those of its partly filled plane, and may be far from a real surface's. So may the line-up, where the crystals hardly bond.", "The joined cell has rearranged, moving an atom of O in YTaO₄ by 2.5 Å, and another search could end elsewhere."]}, "run_times": ["structure search with the learned potential PET-MAD and D3 (92 atoms): 286 s on 16 vCPUs (AMD EPYC).", "r²SCAN+rVV10 potentials and edges of a bulk crystal in our DFT code, 2 runs (12 to 20 atoms): 4 to 10 s each on 16 vCPUs (AMD EPYC).", "HSE06 band edges of a bulk crystal in our DFT code (20 atoms): 12 s on 60 vCPUs (AMD EPYC).", "HSE06 band edges of a bulk crystal in our DFT code (12 atoms): 12 s on 16 vCPUs (AMD EPYC).", "r²SCAN+rVV10 relaxation of a slab in our DFT code, 5 runs (42 to 92 atoms): 35 to 792 s each on 16 vCPUs (AMD EPYC, Intel Xeon).", "r²SCAN+rVV10 single point of a slab in our DFT code, 5 runs (42 to 92 atoms): 15 to 113 s each on 16 vCPUs (AMD EPYC, Intel Xeon)."]}